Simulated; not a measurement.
{"property": "segregation of a dopant, solute or vacancy to a planar fault", "host": "Si", "host_structure": "hexagonal-diamond", "fault": "I3 (T2) stacking fault on (0 0 0 1)", "guest": "Sc on a site of Si, at a charge of −1", "series": ["Guests on sites of Si at the I3 (T2) stacking fault on (0 0 0 1) in hexagonal-diamond Si"], "definition": "A segregation energy is that of the cell with the guest at a site, less that with it at the reference, 14.6 Å from the fault's middle. A negative one means that the fault binds the guest. The cell has a uniform background of opposite charge, and no free carriers. The record is for this charge alone, which needn't be the stable one.", "method": "r²SCAN in VASP 6.6.1, with plane waves and PAW, in a fixed periodic cell of 240 sites, in which the faults lie 32 Å apart and the guest 13.3 Å from its images. The learned potential PET-MAD, which knows no charge, relaxed 24 starts, with the guest or its neighbours pushed off each site. r²SCAN relaxed every atom, from each ideal site and from a form off it, and from six pushes of the guest or a neighbour, shaken and without symmetry. It took the PAW files Si and Sc_sv, and our own optimiser moved the atoms. Any Bader charges are critic2's, on VASP's grid, and any moments are within the PAW spheres. The plane waves had a cutoff of 350 eV, with Gaussian smearing of 0.01 eV, and energies are taken to zero width. The k-mesh was 2×2×1, shifted off Γ. Each final structure was run with and without spin, unless it had closed shells and a gap of over 0.4 eV, and the lower state kept. HSE06 and PBEsol repeated the main sites as single points on r²SCAN's structures, at 350 and 350 eV. The structures were scaled by 0.999 for PBEsol, which brings the pure host to that functional's own volume. HSE06 began from r²SCAN's spin, at the one k-point (¼, ¼, ¼) and with a coarser grid for the orbitals, and its energies add r²SCAN's change from those to its own mesh and grid. There is no spin–orbit coupling, and no vibration or temperature. Neighbours are listed out to 2.87 Å, or to 1.22 times the nearest one's distance if that is more. The clean fault's and the perfect crystal's values are from smaller cells, with their own meshes and cutoffs. VASP's warning BRMIX is harmless where it comes from starting a charged cell with neutral atoms' densities.", "known_errors": "No segregation energy has been checked against a measurement. Wider or longer cells moved ten guests' energies by 0.003 eV (3%) on average, and at most by 0.019. A search with about three times the starts, and harder shakes, changed one of 32 cases drawn at random by over 0.01 eV: an interstitial H, by 0.08. None of those guests had a lone pair. Any checks and tests that are quoted were made in another program, our DFT code, on like cells. On 33 cases in semiconductors, the two programs' segregation energies differed on average by 0.005 eV (2%) in r²SCAN and 0.004 (2%) in HSE06, and at most by 0.04 of 1.5 eV.", "doubts": ["Some of these results are doubtful; see the notes after them."], "segregation_energy_on_the_site_nearest_the_fault's_middle_eV": {"r2SCAN": 0.125, "HSE06": 0.11, "PBEsol": 0.12}, "agreement": "The methods agree on the sign. They span 0.015, or 13% of their mean size.", "lowest_site_near_the_fault": {"height_ang": -1.98, "segregation_energy_eV": {"r2SCAN": 0.043, "HSE06": 0.135, "PBEsol": -0.202}}, "sites": [{"height_ang": -1.19, "segregation_energy_eV": {"r2SCAN": 0.125, "HSE06": 0.11, "PBEsol": 0.12}, "r2SCAN": {"without_the_guest": {"stacking": "hexagonal", "neighbours_ang": "3 Si at 2.349, 1 Si at 2.372"}, "neighbours_ang": "4 Si at 2.590", "move_off_the_site_ang": 0.06, "bader_charge_e": 1.5, "gap_on_a_mesh_that_misses_the_band_edges_eV": 0.78}}, {"height_ang": -1.98, "segregation_energy_eV": {"r2SCAN": 0.043, "HSE06": 0.135, "PBEsol": -0.202}, "r2SCAN": {"without_the_guest": {"stacking": "cubic", "neighbours_ang": "4 Si at 2.350"}, "neighbours_ang": "3 Si at 2.542, 1 Si at 2.903, 1 Si at 2.925", "move_off_the_site_ang": 0.93, "bader_charge_e": 1.4, "gap_on_a_mesh_that_misses_the_band_edges_eV": 0.7}}, {"height_ang": -4.33, "segregation_energy_eV": {"r2SCAN": 0.05}, "r2SCAN": {"without_the_guest": {"stacking": "cubic", "neighbours_ang": "4 Si at 2.350"}, "neighbours_ang": "3 Si at 2.543, 1 Si at 2.895, 1 Si at 2.944", "move_off_the_site_ang": 0.92, "bader_charge_e": 1.4, "gap_on_a_mesh_that_misses_the_band_edges_eV": 0.69}}, {"height_ang": -5.13, "segregation_energy_eV": {"r2SCAN": 0.135}, "r2SCAN": {"without_the_guest": {"stacking": "hexagonal", "neighbours_ang": "3 Si at 2.349, 1 Si at 2.371"}, "neighbours_ang": "4 Si at 2.586", "move_off_the_site_ang": 0.02, "bader_charge_e": 1.5, "gap_on_a_mesh_that_misses_the_band_edges_eV": 0.73}}, {"height_ang": -13.83, "segregation_energy_eV": {"r2SCAN": 0.002}, "r2SCAN": {"without_the_guest": {"stacking": "hexagonal", "neighbours_ang": "3 Si at 2.351, 1 Si at 2.369"}, "neighbours_ang": "3 Si at 2.594, 1 Si at 2.607", "move_off_the_site_ang": 0.08, "bader_charge_e": 1.5, "gap_on_a_mesh_that_misses_the_band_edges_eV": 0.61}}, {"height_ang": 14.63, "role": "the reference", "stands_at_eV": 0.0, "r2SCAN": {"without_the_guest": {"stacking": "hexagonal", "neighbours_ang": "3 Si at 2.351, 1 Si at 2.369"}, "neighbours_ang": "3 Si at 2.594, 1 Si at 2.607", "move_off_the_site_ang": 0.08, "bader_charge_e": 1.5, "gap_on_a_mesh_that_misses_the_band_edges_eV": 0.61}}], "clean_fault_r2SCAN": {"energy_mJ_per_m2": -84.4, "expansion_along_the_normal_ang": -0.052, "volume_for_each_site_ang3": 20.08}, "perfect_crystal_r2SCAN": {"space_group": "P6_3/mmc (194)", "unstrained_cell_to_which_the_indices_refer": {"a_ang": 3.829, "b_ang": 3.829, "c_ang": 6.337, "alpha": 90.0, "beta": 90.0, "gamma": 120.0}, "bulk_modulus_at_fixed_shape_and_sites_GPa": 97, "unstrained_gap_on_its_own_denser_mesh_eV": 0.62}, "structures_r2SCAN": {"about": "The atoms are those nearest the guest, in Å from it, with z along the fault's normal.", "cell_ang": [[11.487, -6.632, 0.0], [0.0, 13.264, 0.0], [0.0, 0.0, 31.632]], "at_a_height_of_-1.19_ang": ["Sc 0.000 0.000 0.000", "Si -2.088 -1.205 -0.946", "Si 0.001 0.001 2.590", "Si 0.001 2.411 -0.946", "Si 2.088 -1.204 -0.946", "Si -1.946 -3.346 -0.073", "Si 1.948 -3.346 -0.073", "Si -3.871 -0.012 -0.073", "Si 1.925 3.360 -0.073", "Si 3.872 -0.012 -0.073", "Si -1.924 3.360 -0.074", "Si -1.938 -1.119 3.163", "Si 0.001 2.240 3.163", "Si 1.940 -1.119 3.163", "Si 1.950 -1.125 -3.255", "Si -1.949 -1.125 -3.255", "Si 0.000 2.252 -3.255"], "at_the_reference": ["Sc 0.000 0.000 0.000", "Si -2.131 -1.231 -0.820", "Si 2.132 -1.230 -0.819", "Si 0.002 2.461 -0.819", "Si 0.001 0.000 2.607", "Si -1.949 -1.126 -3.134", "Si 0.001 2.253 -3.133", "Si 1.952 -1.126 -3.133", "Si 0.001 0.000 -3.862", "Si -1.947 -3.357 0.071", "Si -3.880 -0.009 0.070", "Si -1.932 3.366 0.070", "Si 1.934 3.366 0.070", "Si 3.882 -0.008 0.070", "Si 1.950 -3.357 0.070", "Si -1.922 -1.110 3.287", "Si 1.925 -1.110 3.287", "Si 0.001 2.221 3.287"]}, "notes_on_the_results": {"doubts": ["The lowest form found isn't the same at every site, so a lower one may have been missed at some.", "Every method takes the structures that r²SCAN prefers. At one or more sites, HSE06 probably prefers another form, so from its own lowest structures its energies would differ."]}, "run_times": ["r²SCAN relaxation of the perfect crystal, in VASP (4 atoms): 144 s on 16 vCPUs (AMD EPYC).", "r²SCAN relaxation of a fault, with single points of it and of the perfect crystal, in VASP (20 atoms): 182 s on 32 vCPUs (AMD EPYC).", "a search of a guest's sites and forms on the learned potential PET-MAD (240 atoms): 135 s on 16 vCPUs (AMD EPYC).", "r²SCAN runs of the wide cell without a guest, in VASP, 2 runs (240 atoms): 611 to 2,358 s each on 32 vCPUs (AMD EPYC).", "r²SCAN relaxation and single point of a guest at one site, in VASP, 48 runs (240 atoms): 1,878 to 7,588 s each on 32 vCPUs (AMD EPYC, Intel Xeon).", "HSE06 single points on r²SCAN's structures, in VASP, 3 runs (240 atoms): 1,622 to 2,238 s each on 32 vCPUs (AMD EPYC).", "PBEsol search for the perfect crystal's volume, in VASP (4 atoms): 27 s on 16 vCPUs (AMD EPYC).", "PBEsol single points on r²SCAN's structures, in VASP, 3 runs (240 atoms): 348 to 1,396 s each on 32 vCPUs (AMD EPYC, Intel Xeon)."]}